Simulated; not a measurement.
{"film": "amorphous InGaZnO₄ (cooled at 3 K/ps)", "defect": "one Cl in place of an O", "series": "Cl atoms in place of O in amorphous InGaZnO₄ (cooled at 3 K/ps), from site to site", "method": "Plane-wave PAW DFT in our DFT code, at the one k-point (¼, ¼, ¼) and at the film's own fixed lattice. r²SCAN found the structures, with the middle of a smooth cutoff at 330 eV in the searches and then at 540 eV. HSE06, DD-PBE0 and HISS are single points at those structures, at 510 eV. DD-PBE0 has 1/ε∞ = 0.275 of exact exchange, by the film's calculated ε∞, and HISS is a double range-separated hybrid. An even number of electrons was relaxed without spin, and then tested for a lower magnetic state in r²SCAN, but not in the hybrids. \"HSE06, relaxed\" is no single point, but has each structure converged again in HSE06. At each charge DFT relaxed starting structures about the site. Where a first round of those gave a form of the wanted sort, with an even number of electrons, a learned potential proposed more. The lowest form of that sort was taken, which needn't be the lowest in the cell. Where hops were searched, it then settled, step by step, into any lower minimum that it reaches with its charge kept, either over less than 0.2 eV or, if that minimum is no hop away, by a way no higher than its lowest hop. The film wasn't annealed about it. At +1 it's the ion Cl⁻ at the chosen O's site, or within 2.5 Å of it. At −1, r²SCAN searched for a form that traps two further electrons on metals, of which one lies within 4.2 Å of that site or of the ion. Where there is none, or the level (+1/−1) lies over the conduction edge, it's a shallow donor as far as this search shows, and any such trap is at most metastable. Its starts had the ion at or beside its site, so that form and level are for an ion that has had no time to diffuse away. Parting into a neutral vacancy and a distant ion is often lower, and is estimated apart, where both were calculated. That adds the vacancy's formation energy to that of the added ion that is its cell's lowest in r²SCAN, with no interaction or barrier. Charge 0 wasn't searched, since all three traps of one electron that we tested gave it to the band in a larger cell. A hop moves the defect by over 1.5 Å, or changes which anions are bonded to each other. It keeps its charge all the way, and in r²SCAN has a barrier back of at least 0.15 eV. Ways on which the charge leaves for a band weren't aimed at, and don't count. A move of under 2.5 Å counts only if the ion both loses a metal and gains one. Changing places with an O was hardly searched. A hop may only cross the void that it's in, and leaving that can take several times as much, so the lowest doesn't show how mobile it is. Its hops were aimed at places between the film's atoms. Most leave its own site vacant, though an O may move in. Those by way of a second vacancy, which may be far lower, weren't searched. A hop's barrier is r²SCAN's highest saddle over the start, with no zero-point energy or correction for images. Where it has several, those within 0.1 eV of that one were tested too, and some lower ones, as where its prefactor is large. Its rate adds the waiting time over any of them that lengthens the wait by a quarter or more in some method. An untested one may still be the slowest. A rate is along that one way, and counts no time in any minimum but the start. A hop's end may fall further. A single hop may be undone, so these aren't the activation energies of diffusion. Climbing-image nudged elastic bands (NEBs) ran towards the likeliest neighbouring minima. A saddle was sought at each hump, and any that converged was relaxed down both sides, until saddles, or NEBs with no hump, joined the two ends, or a few rounds had run. The lowest hops found are given, with each sort of end in turn. Rates are from harmonic transition-state theory with quantum modes and no thermal expansion, times Skodje and Truhlar's tunnelling factor for a parabolic barrier. A prefactor is one saddle's rate divided by exp(−barrier/kT), so it includes the zero-point energy, which the barrier leaves out. Every method's rate has r²SCAN's prefactor, in which any other mode within 15 cm⁻¹ of zero counts as 15. The modes are the whole cell's, at the lower cutoff. Structures and charges are r²SCAN's. A way that was still unjoined after a few rounds of NEBs was dropped, unless those put it under every joined hop, in which case more were run. In, Ga and Zn count as bonded to O, F or N within 2.65, 2.35 and 2.5 Å, and to Cl within 0.35 more. Two anions are bonded within 2.1 Å, or 2.3 with Cl. A metal's count of O leaves out an added O₂. Its bond to O is broken or made if it passes that length by 0.15 Å on both sides.", "film's_making": "The film is modelled by 8 cubic, periodic and stoichiometric cells of 168 atoms, with no surface and no hydrogen of their own. A learned potential cooled each from a melt, at 3 K/ps from 1,900 to 700 K, at no pressure. r²SCAN relaxed the cells to zero pressure, though a cube keeps a shear stress of about 1 GPa, and aged them: it put a vacancy (neutral, and +2) or a proton at each O, or a hydride beside each metal atom, relaxed, undid that and relaxed again, and kept any form that was over 0.04 eV lower with no O–O or metal–metal bond. A wider search can still find lower ones. A sputtered or ALD film isn't made so, and its structure may differ.", "known_errors": "At 14 sites of seven such defects in two compositions, r²SCAN's search was repeated with about twice the starts and paths. Two, of F and Cl in an O's place, found lower starts and hadn't ended. Of the others' 14 lowest barriers, eight stayed within 0.05 eV, and six fell, by 3 to 23%, so a lower hop is often missed. Converged again in cells four times as large, in r²SCAN at the lower cutoff, 13 barriers moved by 0.06 eV (root mean square; 4% of their mean), and one of them by about 20%. Another, which moves 26 atoms, didn't converge there. At the same structures, 94 r²SCAN barriers, none of them O₂'s, differed in VASP by 0.05 eV (root mean square; 4% of their mean), and the oxide ion's by 9%. Against the RPA at the same structures, 131 barriers of F, Cl, N₂ and the oxide ion differed by 8% in r²SCAN, 4% in HSE06, 5% in DD-PBE0 and 14% in HISS (root mean squares, over their mean of 1.3 eV). These defects' prefactors weren't tested, and nor was the harmonic approximation.", "lab_check": "We know of no measured barrier or rate that is surely this defect's, so these values are unchecked.", "cell": {"atoms": "In24 Ga24 Zn24 O96", "side_Å": 12.86, "film's_density_g/cm³": 5.88}, "site": "cell 1, site 100 (Ga3), an O that was chosen at random, apart from its cell's others", "charges": [{"charge": "+1", "start": {"it_is": "a chloride ion", "its_anions": [{"atom": "Cl", "its_metals_(and_how_many_O_each_has)": "Ga at 2.48 Å (4 O), Ga at 2.49 Å (4 O), Ga at 2.63 Å (4 O), Zn at 2.64 Å (4 O)", "Bader_charge_e": -0.68}]}, "search": "18 relaxations at neighbouring places, 18 NEBs and 21 saddles, some of which may be the same", "hops": [{"hop": "Cl shifts within its site", "its_move_Å": 1.79, "its_metals": {"kept": "Ga", "lost": "Ga2Zn", "gained": "Ga"}, "from_its_site_at_the_start_and_the_end_Å": [0.9, 0.9], "an_O_ends_within_1_Å_of_where_it_was": false, "saddles_on_the_way": 1, "film's_change": {"furthest_move": "Cl by 1.79 Å", "move_over_0.5_Å": "1 Cl, 9 O, 1 Ga and 3 In", "bonds_broken": "2 In–O and 2 Ga–O", "bonds_made": "4 In–O and 1 Ga–O"}, "saddle": {"its_unstable_mode_moves_most": "Cl", "its_anions": [{"atom": "Cl", "its_metals_(and_how_many_O_each_has)": "Ga at 2.27 Å (3 O), Ga at 2.48 Å (4 O)", "Bader_charge_e": -0.68}], "atoms_within_3.5_Å_of_the_moving_Cl_xyz": "Cl 0.00 0.00 0.00; Ga -1.71 1.46 0.26; Ga 1.11 -0.93 -2.01; O 2.06 -0.58 1.62; Ga 1.46 -2.19 0.97; Ga 1.48 1.06 2.14; O -0.57 -1.60 -2.38; O -2.75 0.56 -1.06; O 1.97 -2.20 -0.85; O 0.33 2.47 1.83; O 0.37 0.59 -3.04; O -1.07 2.93 -0.66; O -0.09 -3.15 0.76; O -2.26 1.36 1.95; In -1.72 0.36 -3.00", "imaginary_wavenumber_cm⁻¹": 40}, "end": {"it_is": "a chloride ion", "its_anions": [{"atom": "Cl", "its_metals_(and_how_many_O_each_has)": "Ga at 2.32 Å (3 O), Ga at 2.58 Å (4 O)", "Bader_charge_e": -0.68}]}, "end_over_the_start_eV": {"r²SCAN": 0.82, "HSE06": 0.76, "DD-PBE0": 0.73, "HISS": 0.61, "HSE06, relaxed": 0.75}, "barrier_eV": {"r²SCAN": 1.07, "HSE06": 1.04, "DD-PBE0": 1.02, "HISS": 0.88, "HSE06, relaxed": 1.04}, "barrier's_range_across_methods": {"eV": 0.19, "percent_of_their_mean": 19}, "zero-point_change_eV": 0.03, "rates": {"100 °C": {"prefactor_THz": 21.0, "log10_of_the_rate_per_second": {"r²SCAN": -1.1, "HSE06": -0.7, "DD-PBE0": -0.4, "HISS": 1.5, "HSE06, relaxed": -0.7}, "range_in_decades": 2.6}, "250 °C": {"prefactor_THz": 29.0, "log10_of_the_rate_per_second": {"r²SCAN": 3.2, "HSE06": 3.5, "DD-PBE0": 3.7, "HISS": 5.0, "HSE06, relaxed": 3.4}, "range_in_decades": 1.8}, "400 °C": {"prefactor_THz": 33.0, "log10_of_the_rate_per_second": {"r²SCAN": 5.5, "HSE06": 5.8, "DD-PBE0": 5.9, "HISS": 7.0, "HSE06, relaxed": 5.7}, "range_in_decades": 1.4}}, "notes": ["Much of the cell rearranges on the way, so its barrier and prefactor may depend strongly on the cell's size."]}], "barriers_of_the_other_hops_that_were_found,_in_r²SCAN_at_the_lower_cutoff_eV": [1.13, 1.58, 1.68, 1.7, 1.74, 3.09], "notes": ["r²SCAN's search also met a minimum 0.63 eV under the start, with the defect 3.4 Å away and 3 of the atoms moved by over 0.5 Å."]}], "note_on_the_runs": "A run of rough relaxations has up to four, with the time of all and the steps of the longest.", "run_times": ["rough r²SCAN relaxations of a search, in our DFT code, 5 runs (168 atoms): 618 to 1,417 s each on 4 vCPUs (AMD EPYC, Intel Xeon).", "rough r²SCAN bands, with their saddles and descents, in our DFT code, 18 runs (168 atoms): 623 to 5,929 s each on 4 vCPUs (AMD EPYC, Intel Xeon).", "r²SCAN saddle search and single point, in our DFT code (168 atoms): 284 s on 8 vCPUs (Intel Xeon).", "single points in HSE06, DD-PBE0, HISS, with the search for lower states, in our DFT code, 2 runs (168 atoms): 45 to 60 s each on one H100.", "HSE06 saddle search and single point, in our DFT code (168 atoms): 36 s on one H100.", "r²SCAN relaxation and single point, in our DFT code (168 atoms): 269 s on 8 vCPUs (Intel Xeon).", "HSE06 relaxation and single point, in our DFT code (168 atoms): 23 s on one H100.", "the whole cell's rough r²SCAN force constants, by finite differences, in our DFT code, 2 runs (168 atoms): 175 to 188 s each on one H100."]}